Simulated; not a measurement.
{"formula": "InCmBr6", "space_group": "C2", "property": "magnetic ground state among collinear orders", "method": {"name": "r²SCAN+rVV10", "program": "dft", "known_error": "On compounds of Ce, Yb and the actinides in our tests, it told rightly whether a magnet has a net moment or is an antiferromagnet in 29 of 41, and gave moments to 30 of 43 that have no magnetic order."}, "notes": ["The moments are spins alone, and a site's is that within a sphere whose radius is about 0.4 of its atom's shortest bond.", "The values with spin–orbit coupling rest on a further run, with no atom moved and the spins started along c. All the others leave it out.", "Nearly all the compounds of Cm from which the hull is built are copies of like elements' compounds, so a missing competing phase is likelier than usual.", "The gap of a halide in r²SCAN+rVV10 is typically 25 to 35% too narrow, by our tests.", "With spin–orbit coupling a gap in r²SCAN+rVV10 is usually too narrow, so it needn't be nearer the real one than the gap without."], "caution": "Some of these results are doubtful; see the notes after them.", "values": {"magnetic_order": "ferromagnetic", "kind_of_order_is_decided_in_this_method": false, "net_moment_μB_per_formula_unit": 7.0, "magnetisation_T": 0.31, "site_moments_μB": {"Cm": 6.74}, "with_spin_orbit": {"sizes_of_spin_moments_μB": {"Cm": 6.58}, "net_spin_moment_μB_per_formula_unit": 6.84}, "without_it_on_the_same_k_points": {"sizes_of_spin_moments_μB": {"Cm": 6.74}, "net_spin_moment_μB_per_formula_unit": 7.0}, "list_of_orders": [{"order": "spins opposed in all of the Cm–Cm pairs at 6.74 Å and 2/3 at 6.97 Å", "energy_meV_per_magnetic_atom": -0.1}, {"order": "spins opposed in none of the Cm–Cm pairs at 6.74 Å and 2/3 at 6.97 Å", "energy_meV_per_magnetic_atom": -0.1}, {"order": "spins opposed in all of the Cm–Cm pairs at 6.74 Å and none at 6.97 Å", "energy_meV_per_magnetic_atom": -0.1}, {"order": "parallel spins", "energy_meV_per_magnetic_atom": 0}]}, "structure": {"cell": {"a": 6.972, "b": 12.083, "c": 6.739, "beta": 109.98}, "sites": [["In", "2a", 0, 0, 0], ["Cm", "2a", 0, 0.668, 0], ["Br", "4c", 0.2359, 0.843, 0.2541], ["Br", "4c", 0.2334, 0.0004, 0.755], ["Br", "4c", 0.2596, 0.6568, 0.7498]], "relaxed_in": "r²SCAN+rVV10", "starting_structure": "a guess, made by putting other elements into another crystal's structure, with its cell estimated from like compounds, by learned potentials and a fit to DFT's volumes"}, "ground_state": {"method": "r²SCAN+rVV10", "program": "dft", "energy_above_hull_meV_per_atom": 41}, "notes_on_the_results": {"notes": ["By their coarse meshes of k-points, the list's energies can be several meV off.", "The lowest orders that were compared lie within 1 meV per magnetic atom of each other, so in this method the crystal would order only below about 10 K, if at all, unless other pairs of spins couple more strongly.", "The magnetic order is undecided, since the lowest states are too close to rank with confidence. One of them has opposed spins and no net moment, and the values are for another.", "No state is clearly lower than this one, of those found from six collinear starts. The list's distances and energies, per Cm, are from rougher runs with fewer k-points, on the structure relaxed from parallel spins. With the full k-points, and relaxed only where that promised a gain, the best other state lies 0.1 meV per Cm lower. That is so slight that parallel spins are shown by convention. The gap depends on the order: in r²SCAN+rVV10 and on the same k-points, another state, with opposed spins and no net moment, has a gap that is 0.11 eV wider."]}}